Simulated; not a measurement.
{"formula": "NaRa4Sb3O12", "space_group": "Im-3m", "property": "Bader charges", "method": {"name": "r²SCAN, with Bader's analysis of the density", "program": "our DFT code", "known_error": "In our tests on over 100 crystals, our DFT code's and VASP's mean charges of an element differed by 0.01 e in the median, and by about 0.3 e at most, in perchlorates, where our DFT code's match a calculation with all the electrons."}, "notes": ["Sites are numbered by element in the order of the structure's list, and are given only where an element's atoms differ by 0.05 e or more.", "A Bader charge is not an oxidation state: in a salt it's usually smaller, and in an alloy it also counts how the atoms share the space.", "Our own script averages the atoms' charges, and gives any maximum of the density on a bond between two like atoms of a non-metal or metalloid to those atoms.", "The values leave out spin–orbit coupling.", "The remaining notes are on the crystal's structure and ground state.", "Nearly all the compounds of Ra from which the hull is built are copies of like elements' compounds, so a missing competing phase is likelier than usual.", "The gap in r²SCAN is typically 20 to 30% too narrow, by our tests."], "structure": {"cell": {"a": 8.422}, "sites": [["Na", "2a", 0, 0, 0], ["Ra", "8c", 0.25, 0.25, 0.25], ["Sb", "6b", 0, 0.5, 0.5], ["O", "12d", 0.25, 0, 0.5], ["O", "12e", 0.2752, 0, 0]], "relaxed_in": "r²SCAN", "starting_structure": "a guess, made by putting other elements into another crystal's structure, with its cell estimated from like compounds, by learned potentials and a fit to DFT's volumes"}, "values": {"mean_charges_e": {"Na": 0.89, "Ra": 1.64, "Sb": 2.94, "O": -1.35}, "charges_of_unlike_sites_e": {"O1": -1.39, "O2": -1.32}, "mean_basin_volumes_Å3": {"Na": 7.4, "Ra": 24.8, "Sb": 9.3, "O": 13.7}}, "ground_state": {"method": "r²SCAN", "program": "our DFT code", "energy_above_hull_meV_per_atom": 0, "magnetic_order": "none"}, "run_times": {"this_property": ["Our DFT code, r²SCAN single point with Bader charges (20 atoms, 5×5×5 k-mesh): 26 s on 4 vCPUs (Intel Xeon)."]}}